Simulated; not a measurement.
{"formula": "Y3Zn3Ge2", "space_group": "Cmcm", "property": "Bader charges", "method": {"name": "r²SCAN, with Bader's analysis of the density", "program": "our DFT code", "known_error": "In our tests on over 100 crystals, our DFT code's and VASP's mean charges of an element differed by 0.01 e in the median, and by about 0.3 e at most, in perchlorates, where our DFT code's match a calculation with all the electrons."}, "notes": ["Sites are numbered by element in the order of the structure's list, and are given only where an element's atoms differ by 0.05 e or more.", "A Bader charge is not an oxidation state: in a salt it's usually smaller, and in an alloy it also counts how the atoms share the space.", "Our own script averages the atoms' charges, and gives any maximum of the density on a bond between two like atoms of a non-metal or metalloid to those atoms.", "Electrons between the atoms, as in an electride, count as an atom's unless the density has a maximum there."], "structure": {"cell": {"a": 4.073, "b": 10.934, "c": 15.342}, "sites": [["Y", "4c", 0, 0.079, 0.25], ["Y", "8f", 0, 0.3599, 0.0924], ["Zn", "4c", 0, 0.8073, 0.25], ["Zn", "8f", 0, 0.0708, 0.0566], ["Ge", "8f", 0, 0.3413, 0.6174]], "relaxed_in": "r²SCAN", "starting_structure": "a guess, made by putting other elements into a known structure and scaling its cell"}, "values": {"mean_charges_e": {"Y": 1.66, "Zn": -0.71, "Ge": -1.43}, "charges_of_unlike_sites_e": {"Zn1": -0.96, "Zn2": -0.58}, "mean_basin_volumes_Å3": {"Y": 17.1, "Zn": 21.9, "Ge": 26.9}}, "ground_state": {"method": "r²SCAN", "program": "our DFT code", "energy_above_hull_meV_per_atom": 64, "magnetic_order": "none"}, "run_times": {"this_property": ["Our DFT code, r²SCAN single point with Bader charges (16 atoms, 288 k-points): 30 s on 16 vCPUs (Intel Xeon)."]}}